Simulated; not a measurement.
{"formula": "TcSeS", "space_group": "F-43m", "property": "effective masses", "method": {"name": "r²SCAN without spin–orbit coupling or phonons, as the bare bands' conductivity masses, averaged over each edge's carriers at 300 K", "program": "The DFT code and BoltzTraP2 26.3.1"}, "notes": ["The distance to the next band is the least at one k-point, among the states within 0.1 eV of the edge.", "Spin–orbit coupling splits a degenerate valence top, and in our tests on nine cubic crystals made the holes' density-of-states mass 1.8 times lighter."], "caution": "Some of these results are doubtful; see the notes after them.", "structure": {"cell": {"a": 9.691}, "sites": [["Tc", "16e", 0.1016, 0.1016, 0.1016], ["Se", "16e", 0.3699, 0.3699, 0.3699], ["S", "16e", 0.8678, 0.8678, 0.8678]], "relaxed_in": "r²SCAN", "starting_structure": "a guess, made by putting other elements into another crystal's structure, and relaxing or resizing it with learned potentials"}, "values": {"electron_mass_mₑ": 0.42, "electron_density_of_states_mass_mₑ": 0.87, "effective_density_of_conduction_states_at_300_K_per_cm3": 2e+19, "conduction_bottom_at": "X", "distance_to_the_next_conduction_band_eV": 0.39, "hole_mass_mₑ": 0.53, "hole_density_of_states_mass_mₑ": 1.1, "effective_density_of_valence_states_at_300_K_per_cm3": 2.8e+19, "valence_top_at": "Γ", "distance_to_the_next_valence_band_eV": 0.0}, "ground_state": {"method": "r²SCAN", "program": "dft", "energy_above_hull_meV_per_atom": 0, "magnetic_order": "none"}, "notes_on_the_results": {"notes": ["Three bands meet at the valence top, to within 5 meV.", "The gap of these bands, 0.25 eV, is well under HSE06's with spin–orbit coupling, 0.55, so their edges may be other states than the real ones, or have other shapes.", "The remaining notes are on the crystal's structure and ground state.", "In r²SCAN, a gap as narrow as this crystal's is often half the real one, or less."], "on_the_method": {"known_error": "These bands' gap is far from HSE06's, which our tests don't cover, and a light band's mass can then be off by a factor of two or more."}}, "run_times": {"this_property": ["r²SCAN single point with band energies, 4 runs (12 atoms, 5×5×5 k-mesh): from 28 s (bands at 16 k-points) to 77 s (bands at 69 k-points) on 4 vCPUs (Intel Xeon), summing to 2.9 min.", "r²SCAN single point with band energies, 2 runs (12 atoms, 5×5×5 k-mesh, bands at 320 k-points): 16 to 22 s each on 16 vCPUs.", "BoltzTraP2, band interpolation and Boltzmann transport (12 atoms, 6 bands, 162 irreducible k-points): 6 s on 4 vCPUs (AMD EPYC).", "Together these used 22 vCPU-minutes."]}}